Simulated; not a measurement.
{"title": "Ordered monolayers of R–OH (R = phenyl) on bare Ag(111)", "method": "Plane-wave PAW DFT in VASP 6.6.1, at 0 K with no vibrations. rev-vdW-DF2 relaxed the structures, and r²SCAN+rVV10, optB88-vdW and BEEF-vdW are single points on those. The three vdW-DFs use VASP's recommended PAW datasets at 500 eV, and r²SCAN+rVV10 harder ones at 600 eV. The single points have real-space projectors, a dipole correction and on a metal a finer mesh of k-points than the relaxations. Smearing is Gaussian, of 0.15 eV on a metal and otherwise 0.03, and energies are extrapolated to none. At each density, rigid molecules with extended chains were packed from random starts, the learned potential PET-MAD-S with D3 relaxed and varied the best of those, and DFT relaxed the lowest few. The free molecule is the lowest of up to four conformers, with its chain extended.", "known_errors": "This kind of calculation missed our marks against measured monolayers, each of which was compared at its measured density, or else at the one with the lowest energy per molecule. For 33 layers the change of work function was off by 0.5 to 0.6 eV (69 to 87%, by the functional), mostly too negative, which is about as poor as guessing one value. Only 8 of those were measured from a clean face, and there rev-vdW-DF2 was off by 0.4 eV (56%). The tilts of 22 were off by 23° (109%), mostly too large. The thicknesses of 13 were off by 18%, and the densities of 18 by 19%, both mostly too small. The energies are unchecked. A second, harder search of 55 random layers found a packing over 0.1 eV lower for 3 of them, by up to 0.3 eV (16%). It moved their changes of work function, which depend strongly on the packing, by about 0.14 eV (12%) on average, and by up to 1.6 eV. Finer k-points moved 16 layers' energies by at most 0.02 eV (0.3% on average). The layer is a perfect crystal with at most three molecules in its cell, on a flat face. So small a cell can space the heads unevenly, which overstates a layer's crowding. A real layer has disordered chains, domains and pinholes, and may rebuild the face, as thiolates do on Cu, Ag and Au by binding adatoms. The search started from the stated form of the head, with acidic protons free to move, so another form may be lower. No barrier to forming the layer, or to its falling apart, was calculated. The energies leave out the entropy that a gas loses on binding, and any solvent, so they don't by themselves say which density forms. ", "face": {"name": "bare Ag(111)", "made": "The slab was cut from the bulk crystal, with 4 atomic layers. The lowest 2 are held at the bulk's places. It keeps the lattice constants of r²SCAN+rVV10, and was relaxed again in each layer's own cell."}, "molecule": {"formula": "C₆H₆O", "smiles": "Oc1ccccc1", "R": "phenyl"}, "equation": "R–OH → RO* + ½ H₂", "notation": "* marks what is on the face, and a negative energy is downhill from the clean face and the gas. A tilt is from the face's normal, and the thickness runs from the clean face's highest atom to each molecule's highest, both other than H, and is averaged over the cell's molecules. The change of work function is that of the vacuum level over the face, against that under the slab.", "layers": [{"molecules_per_nm²": 4.63, "area_per_molecule_Å²": 21.6, "molecules_in_the_cell": 2, "k_points": "5×8", "energy_of_the_equation_per_molecule_eV": {"rev-vdW-DF2": -0.2, "r²SCAN+rVV10": -0.38, "optB88-vdW": -0.41, "BEEF-vdW": 0.08}, "energy_per_area_in_rev-vdW-DF2_eV_per_nm²": -0.9, "change_of_work_function_eV": {"rev-vdW-DF2": -0.16, "r²SCAN+rVV10": 0.01, "optB88-vdW": -0.12, "BEEF-vdW": 0.08}, "work_function_of_the_clean_slab_eV": {"rev-vdW-DF2": 4.78, "r²SCAN+rVV10": 4.53, "optB88-vdW": 4.79, "BEEF-vdW": 4.65}, "tilt_of_each_tail_degrees": [6, 7], "thickness_Å": 5.7, "each_molecule's_bonds_to_the_face_Å": ["O–Ag 2.30, O–Ag 2.32, O–Ag 2.35", "O–Ag 2.31, O–Ag 2.31, O–Ag 2.35"], "packings_relaxed_with_the_potential": 58, "DFT's_other_packings_above_it_eV_per_molecule": [0.06, 0.11]}, {"molecules_per_nm²": 3.97, "area_per_molecule_Å²": 25.2, "molecules_in_the_cell": 2, "k_points": "4×9", "energy_of_the_equation_per_molecule_eV": {"rev-vdW-DF2": -0.17, "r²SCAN+rVV10": -0.38, "optB88-vdW": -0.37, "BEEF-vdW": 0.15}, "energy_per_area_in_rev-vdW-DF2_eV_per_nm²": -0.7, "change_of_work_function_eV": {"rev-vdW-DF2": -0.08, "r²SCAN+rVV10": 0.05, "optB88-vdW": -0.03, "BEEF-vdW": 0.16}, "work_function_of_the_clean_slab_eV": {"rev-vdW-DF2": 4.79, "r²SCAN+rVV10": 4.55, "optB88-vdW": 4.81, "BEEF-vdW": 4.67}, "tilt_of_each_tail_degrees": [57, 1], "thickness_Å": 4.9, "each_molecule's_bonds_to_the_face_Å": ["O–Ag 2.31, O–Ag 2.33, C–Ag 2.68", "O–Ag 2.31, O–Ag 2.32, O–Ag 2.40"], "packings_relaxed_with_the_potential": 52, "DFT's_other_packings_above_it_eV_per_molecule": [0.01, 0.09]}, {"molecules_per_nm²": 3.47, "area_per_molecule_Å²": 28.8, "molecules_in_the_cell": 1, "k_points": "7×8", "energy_of_the_equation_per_molecule_eV": {"rev-vdW-DF2": -0.12, "r²SCAN+rVV10": -0.36, "optB88-vdW": -0.3, "BEEF-vdW": 0.3}, "energy_per_area_in_rev-vdW-DF2_eV_per_nm²": -0.4, "change_of_work_function_eV": {"rev-vdW-DF2": -0.06, "r²SCAN+rVV10": 0.03, "optB88-vdW": -0.02, "BEEF-vdW": 0.15}, "work_function_of_the_clean_slab_eV": {"rev-vdW-DF2": 4.8, "r²SCAN+rVV10": 4.56, "optB88-vdW": 4.82, "BEEF-vdW": 4.68}, "tilt_of_each_tail_degrees": [51], "thickness_Å": 4.3, "each_molecule's_bonds_to_the_face_Å": ["O–Ag 2.30, O–Ag 2.31"], "packings_relaxed_with_the_potential": 52, "DFT's_other_packings_above_it_eV_per_molecule": [0.0, 0.0]}], "between_the_densities": {"molecules_per_nm²_with_the_lowest_energy_per_molecule": {"rev-vdW-DF2": 4.63, "r²SCAN+rVV10": 3.97, "optB88-vdW": 4.63, "BEEF-vdW": 4.63}, "one_density_is_within_0.05_eV_of_the_lowest_in_every_method": true, "energy_of_each_added_molecule_eV": {"from 3.47 to 3.97 per nm²": {"rev-vdW-DF2": -0.6, "r²SCAN+rVV10": -0.5, "optB88-vdW": -0.9, "BEEF-vdW": -0.9}, "from 3.97 to 4.63 per nm²": {"rev-vdW-DF2": -0.3, "r²SCAN+rVV10": -0.4, "optB88-vdW": -0.7, "BEEF-vdW": -0.4}}, "note": "An added molecule's energy is a small difference between two layers, which magnifies their errors several times."}, "structure_of_one_layer": {"molecules_per_nm²": 4.63, "cell_Å": [[-8.648, 0.0, 0.0], [0.0, -4.993, 0.0], [0.0, 0.0, 30.0]], "atoms_Å": ["Ag -2.88 -3.33 1.00 held", "Ag -1.44 -4.16 3.35 held", "Ag 0.00 -5.01 5.73", "Ag -7.26 -0.82 8.05", "Ag 0.00 -3.33 1.00 held", "Ag -7.21 -4.16 3.35 held", "Ag -5.76 -5.00 5.72", "Ag -4.26 -0.79 8.07", "Ag -1.44 -0.83 1.00 held", "Ag 0.00 -1.66 3.35 held", "Ag -7.21 -2.51 5.72", "Ag -5.78 -3.42 8.07", "Ag -5.77 -3.33 1.00 held", "Ag -4.32 -4.16 3.35 held", "Ag -2.89 -5.00 5.73", "Ag -1.43 -0.92 8.08", "Ag -7.21 -0.83 1.00 held", "Ag -5.77 -1.66 3.35 held", "Ag -4.32 -2.51 5.73", "Ag -2.95 -3.29 8.06", "Ag -4.32 -0.83 1.00 held", "Ag -2.88 -1.66 3.35 held", "Ag -1.44 -2.50 5.73", "Ag 0.06 -3.32 8.07", "O -1.50 0.84 9.61", "C -1.61 0.89 10.97", "C -2.46 1.83 11.57", "C -2.59 1.88 12.96", "C -1.88 0.98 13.76", "C -1.02 0.05 13.16", "C -0.89 0.00 11.78", "H -3.02 2.53 10.94", "H -3.26 2.62 13.41", "H -1.99 1.01 14.85", "H -0.46 -0.66 13.77", "H -0.22 -0.73 11.31", "O -5.73 -1.70 9.61", "C -5.88 -1.63 10.96", "C -6.75 -2.52 11.61", "C -6.91 -2.44 13.00", "C -6.21 -1.49 13.74", "C -5.35 -0.60 13.09", "C -5.18 -0.67 11.70", "H -7.29 -3.27 11.03", "H -7.59 -3.15 13.49", "H -6.34 -1.43 14.82", "H -4.80 0.16 13.65", "H -4.51 0.02 11.19"]}, "run_times": ["rev-vdW-DF2 relaxation of a molecule in VASP, with the learned potential PET-MAD-S choosing the steps (13 atoms): 161 s on 32 vCPUs (AMD EPYC).", "single points of a molecule in VASP, in rev-vdW-DF2, optB88-vdW, BEEF-vdW (13 atoms): 359 s on 32 vCPUs (AMD EPYC).", "single points of a molecule in VASP, in r²SCAN+rVV10 (13 atoms): 249 s on 32 vCPUs (AMD EPYC).", "rev-vdW-DF2 relaxation of a molecule in VASP, with the learned potential PET-MAD-S choosing the steps (2 atoms): 160 s on 8 vCPUs (AMD EPYC).", "single points of a molecule in VASP, in rev-vdW-DF2, optB88-vdW, BEEF-vdW (2 atoms): 206 s on 8 vCPUs (AMD EPYC).", "single points of a molecule in VASP, in r²SCAN+rVV10 (2 atoms): 183 s on 8 vCPUs (AMD EPYC).", "search over packings with the learned potential PET-MAD-S and D3, 2 runs (48 to 52 atoms): 220 to 242 s each on 32 vCPUs (AMD EPYC).", "rev-vdW-DF2 relaxation in VASP, with the learned potential PET-MAD-S choosing the steps, 15 runs (16 to 48 atoms): 257 to 2,011 s each on 16 vCPUs (AMD EPYC, Intel Xeon).", "single points in VASP, in rev-vdW-DF2, optB88-vdW, BEEF-vdW, 10 runs (16 to 48 atoms): 949 to 3,516 s each on 16 vCPUs (AMD EPYC, Intel Xeon).", "single points in VASP, in r²SCAN+rVV10, 6 runs (16 to 52 atoms): 1,245 to 2,713 s each on 32 vCPUs (AMD EPYC).", "single points in VASP, in rev-vdW-DF2, with spin, 2 runs (28 to 48 atoms): 433 to 858 s each on 16 vCPUs (AMD EPYC, Intel Xeon).", "rev-vdW-DF2 relaxation in VASP, with the learned potential PET-MAD-S choosing the steps, 3 runs (52 atoms): 774 to 1,281 s each on 32 vCPUs (AMD EPYC).", "single points in VASP, in rev-vdW-DF2, optB88-vdW, BEEF-vdW, 2 runs (52 atoms): 1,456 to 2,006 s each on 32 vCPUs (AMD EPYC, Intel Xeon).", "single points in VASP, in rev-vdW-DF2, with spin (52 atoms): 545 s on 32 vCPUs (AMD EPYC).", "search over packings with the learned potential PET-MAD-S and D3 (28 atoms): 127 s on 16 vCPUs (AMD EPYC)."]}